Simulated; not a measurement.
{"series": "Wet etching by HO₂⁻, as an oxidant, with 3 further water molecules: Si(GeH₃)–H, with H or OH on the centre", "what_changes": "the number of OH groups on the centre", "about": "These values are gathered from the members' own records, and the series may have further members that aren't given here. A pair of members is compared in the methods that have both. The methods disagree on it if two put it in opposite orders, each by more than any stated margin, and it's otherwise too close to tell if one is within that margin. Signs are counted likewise. A percentage is null where the mean size is within the margin. Agreement between methods doesn't show that they're right.", "quantities": [{"quantity": "the free-energy barrier at 25 °C, in kJ/mol, as the largest rise from the separate reactants, their complex or an intermediate", "methods_and_checks": ["Each cluster is a free molecule, whose name gives the bond that breaks after a dash, or as atoms 1 and 2 of its SMILES, and one step's rate isn't a film's etch rate. The functionals' values are def2-TZVPD single points by PySCF 2.15.1, in SMD water unless another continuum is named, on B3LYP-D4's structures, which a learned potential proposed, and with B3LYP-D4's vibrations. Any CCSD(T) is Psi4 1.11's DLPNO, with MP2's correction to the basis limit and ωB97M-V's solvation. The separate reactants are the cluster alone, and the etchant with its waters, each at 1 mol/L but for water, which is pure. Every method's barrier is along the path whose top is the lowest found by ωB97M-V, though it may start from a minimum beside that path, and every method's highest free energy is on that same path, which needn't be the lowest by the other methods. These calculations missed their check against measurements. ωB97M-V's barriers are 13 kJ/mol (17%) off on average for molecules in water, and order 49 of 53 clearly different pairs rightly, but its differences are about as far off as the measured ones are large. Against films' etch rates it's 27 kJ/mol (30%) off for Si, Ge and their compounds, and 44 (54%) too low for metals' oxides. It orders only 24 of 35 clear pairs of films rightly, and wrongly makes nitride faster than silica in dilute HF, and Ge slower than Si in H₂O₂.", "In our oxidations by peroxides, ωB97M-V is on average 14 kJ/mol (about 12% of the barrier) above CCSD(T) at 100 highest saddles whose O–O is over 1.7 Å, by up to 49, but on average level with it at 292 shorter ones. So a barrier with a long O–O is probably too high, and its choice between two mechanisms with unlike O–O lengths is unreliable.", "The products' complex is the lowest oxidised form that was found, which may lie further steps beyond the last saddle."], "members": [{"member": "SiH₂(GeH₃)–H", "note": "Oxidation in several steps.", "ωB97M-V": 98.4, "PBE0-D3(BJ)": 81.7, "r²SCAN-D4": 49.9, "LC-ωPBE-D3(BJ)": 121.7, "CCSD(T)": 83.4, "ωB97M-V in C-PCM": 88.9}, {"member": "SiH(GeH₃)(OH)–H", "note": "Oxidation in several steps.", "ωB97M-V": 65.7, "PBE0-D3(BJ)": 53.5, "r²SCAN-D4": 37.1, "LC-ωPBE-D3(BJ)": 91.8, "CCSD(T)": 52.0, "ωB97M-V in C-PCM": 60.0}, {"member": "Si(GeH₃)(OH)₂–H", "note": "Oxidation in several steps.", "ωB97M-V": 62.3, "PBE0-D3(BJ)": 51.9, "r²SCAN-D4": 32.5, "LC-ωPBE-D3(BJ)": 89.2, "ωB97M-V in C-PCM": 59.0}], "agreement": {"margin": 4.0, "all methods": {"on_each_member's_sign": {"agree": 3, "disagree": 0}, "on_each_pair's_order": {"agree": 2, "disagree": 0, "too_close_to_tell": 1}}, "PBE0-D3(BJ) against ωB97M-V": {"on_each_member's_sign": {"agree": 3, "disagree": 0}, "on_each_pair's_order": {"agree": 2, "disagree": 0, "too_close_to_tell": 1}, "mean_difference": -13.1, "mean_absolute_difference_as_percent_of_the_mean_size": 17.4, "mean_absolute_difference_in_changes_between_members_as_percent_of_their_mean_size": 17.5}, "r²SCAN-D4 against ωB97M-V": {"on_each_member's_sign": {"agree": 3, "disagree": 0}, "on_each_pair's_order": {"agree": 2, "disagree": 0, "too_close_to_tell": 1}, "mean_difference": -35.6, "mean_absolute_difference_as_percent_of_the_mean_size": 47.2, "mean_absolute_difference_in_changes_between_members_as_percent_of_their_mean_size": 55.1}, "LC-ωPBE-D3(BJ) against ωB97M-V": {"on_each_member's_sign": {"agree": 3, "disagree": 0}, "on_each_pair's_order": {"agree": 2, "disagree": 0, "too_close_to_tell": 1}, "mean_difference": 25.4, "mean_absolute_difference_as_percent_of_the_mean_size": 33.7, "mean_absolute_difference_in_changes_between_members_as_percent_of_their_mean_size": 10.0}, "ωB97M-V in C-PCM against ωB97M-V": {"on_each_member's_sign": {"agree": 3, "disagree": 0}, "on_each_pair's_order": {"agree": 2, "disagree": 0, "too_close_to_tell": 1}, "mean_difference": -6.17, "mean_absolute_difference_as_percent_of_the_mean_size": 8.2, "mean_absolute_difference_in_changes_between_members_as_percent_of_their_mean_size": 17.2}, "CCSD(T) against ωB97M-V": {"on_each_member's_sign": {"agree": 2, "disagree": 0}, "on_each_pair's_order": {"agree": 1, "disagree": 0}, "mean_difference": -14.4, "mean_absolute_difference_as_percent_of_the_mean_size": 17.5, "mean_absolute_difference_in_changes_between_members_as_percent_of_their_mean_size": 4.0}}}, {"quantity": "the path's highest free energy above the separate reactants at 25 °C, in kJ/mol", "methods_and_checks": ["Each cluster is a free molecule, whose name gives the bond that breaks after a dash, or as atoms 1 and 2 of its SMILES, and one step's rate isn't a film's etch rate. The functionals' values are def2-TZVPD single points by PySCF 2.15.1, in SMD water unless another continuum is named, on B3LYP-D4's structures, which a learned potential proposed, and with B3LYP-D4's vibrations. Any CCSD(T) is Psi4 1.11's DLPNO, with MP2's correction to the basis limit and ωB97M-V's solvation. The separate reactants are the cluster alone, and the etchant with its waters, each at 1 mol/L but for water, which is pure. Every method's barrier is along the path whose top is the lowest found by ωB97M-V, though it may start from a minimum beside that path, and every method's highest free energy is on that same path, which needn't be the lowest by the other methods. These calculations missed their check against measurements. ωB97M-V's barriers are 13 kJ/mol (17%) off on average for molecules in water, and order 49 of 53 clearly different pairs rightly, but its differences are about as far off as the measured ones are large. Against films' etch rates it's 27 kJ/mol (30%) off for Si, Ge and their compounds, and 44 (54%) too low for metals' oxides. It orders only 24 of 35 clear pairs of films rightly, and wrongly makes nitride faster than silica in dilute HF, and Ge slower than Si in H₂O₂.", "In our oxidations by peroxides, ωB97M-V is on average 14 kJ/mol (about 12% of the barrier) above CCSD(T) at 100 highest saddles whose O–O is over 1.7 Å, by up to 49, but on average level with it at 292 shorter ones. So a barrier with a long O–O is probably too high, and its choice between two mechanisms with unlike O–O lengths is unreliable.", "The products' complex is the lowest oxidised form that was found, which may lie further steps beyond the last saddle."], "members": [{"member": "SiH₂(GeH₃)–H", "ωB97M-V": 98.4, "PBE0-D3(BJ)": 81.7, "r²SCAN-D4": 49.9, "LC-ωPBE-D3(BJ)": 121.7, "CCSD(T)": 83.4, "ωB97M-V in C-PCM": 88.9}, {"member": "SiH(GeH₃)(OH)–H", "ωB97M-V": 65.7, "PBE0-D3(BJ)": 51.1, "r²SCAN-D4": 32.5, "LC-ωPBE-D3(BJ)": 91.8, "CCSD(T)": 52.0, "ωB97M-V in C-PCM": 55.7}, {"member": "Si(GeH₃)(OH)₂–H", "ωB97M-V": 62.3, "PBE0-D3(BJ)": 47.8, "r²SCAN-D4": 25.1, "LC-ωPBE-D3(BJ)": 89.2, "ωB97M-V in C-PCM": 50.7}], "agreement": {"margin": 4.0, "all methods": {"on_each_member's_sign": {"agree": 3, "disagree": 0}, "on_each_pair's_order": {"agree": 2, "disagree": 0, "too_close_to_tell": 1}}, "PBE0-D3(BJ) against ωB97M-V": {"on_each_member's_sign": {"agree": 3, "disagree": 0}, "on_each_pair's_order": {"agree": 2, "disagree": 0, "too_close_to_tell": 1}, "mean_difference": -15.3, "mean_absolute_difference_as_percent_of_the_mean_size": 20.2, "mean_absolute_difference_in_changes_between_members_as_percent_of_their_mean_size": 6.1}, "r²SCAN-D4 against ωB97M-V": {"on_each_member's_sign": {"agree": 3, "disagree": 0}, "on_each_pair's_order": {"agree": 2, "disagree": 0, "too_close_to_tell": 1}, "mean_difference": -39.6, "mean_absolute_difference_as_percent_of_the_mean_size": 52.5, "mean_absolute_difference_in_changes_between_members_as_percent_of_their_mean_size": 42.4}, "LC-ωPBE-D3(BJ) against ωB97M-V": {"on_each_member's_sign": {"agree": 3, "disagree": 0}, "on_each_pair's_order": {"agree": 2, "disagree": 0, "too_close_to_tell": 1}, "mean_difference": 25.4, "mean_absolute_difference_as_percent_of_the_mean_size": 33.7, "mean_absolute_difference_in_changes_between_members_as_percent_of_their_mean_size": 10.0}, "ωB97M-V in C-PCM against ωB97M-V": {"on_each_member's_sign": {"agree": 3, "disagree": 0}, "on_each_pair's_order": {"agree": 2, "disagree": 0, "too_close_to_tell": 1}, "mean_difference": -10.4, "mean_absolute_difference_as_percent_of_the_mean_size": 13.7, "mean_absolute_difference_in_changes_between_members_as_percent_of_their_mean_size": 5.8}, "CCSD(T) against ωB97M-V": {"on_each_member's_sign": {"agree": 2, "disagree": 0}, "on_each_pair's_order": {"agree": 1, "disagree": 0}, "mean_difference": -14.4, "mean_absolute_difference_as_percent_of_the_mean_size": 17.5, "mean_absolute_difference_in_changes_between_members_as_percent_of_their_mean_size": 4.0}}}]}